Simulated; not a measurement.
{"material": "Pnma Sb₂Se₃(100) on Fm-3m PbS(100)", "family": "junctions of semiconductors and insulators", "design": {"substrate": "PbS", "film": "Sb2Se3", "fit": 1}, "method": "One abrupt interface between two stoichiometric slabs in vacuum, at 0 K, with the film strained to the substrate. Indices are on the axes of each space group's standard setting. Each crystal was relaxed beforehand in r²SCAN+rVV10 in VASP. The learned potential PET-MAD ranked its faces and endings, and with D3 chose the arrangement, and but for magnetic metals and some other magnets set the film's thinning and inner displacements and each slab's far face, which DFT holds as they are. r²SCAN+rVV10 in our DFT code (PAW, 480 eV, dipole correction) relaxed up to 6 Å on each side of the interface, and the same atoms of each slab alone, for up to three pairs of endings. The values are those of the pair with the highest work of separation less the cost of its two cuts, which is the potential's less what the bare slabs gain in DFT. Band edges are those of the unstrained bulk crystals in HSE06, plus any spin–orbit shift, lined up by the atoms' potentials in each slab's middle, and followed to the interface along any field there. The spin–orbit shifts of PbS are HSE06's own, on that build. They're how far the whole zone's edges move, against the mean potential, when the coupling is turned on. The spin–orbit shifts of Sb₂Se₃ are from r²SCAN in VASP.", "check_against_measurements": {"summary": "The valence offsets were compared with published measurements on 103 pairs, whatever face was measured, and the conduction offsets on 40, many of them derived from measured gaps. They were 0.91 and 0.93 eV off (root mean square). Half of the valence offsets were within 0.38 eV, but 19 missed by over 1 eV, and the worst by 3.9 eV. Sorted afterwards, those with a face that is said to be made neutral by a partly filled plane, or with a warning of a field, did no better than predicting no change, and those with a gap of over 6 eV were about 1.2 eV off. The work and the dipole are unchecked. About a fifth of the library was added after this comparison: most of its magnets, ordered alloys and semimetals, every crystal of over 24 atoms, and those with Pr, Nd or a noble gas.", "properties": {"valence offset": {"bar": "missed, with a mean error in a change of 0.92 eV, against a bar of 0.35 and 1.76 for predicting no change", "least_change_taken_as_resolved": "0.95 eV"}, "conduction offset": {"bar": "missed, with a mean error in a change of 0.70 eV, against a bar of 0.35 and 1.42 for predicting no change", "least_change_taken_as_resolved": "0.95 eV"}}}, "known_limit": "Our DFT code often warns that a k-mesh, which is shifted off Γ, lacks the crystal's symmetry. For 107 bulk crystals with that warning, the HSE06 gaps were within 0.1 eV of VASP's. Its effect on the slabs is untested.", "warnings": ["Nothing tests how far the two crystals would react in time, or whether this interface could be grown. Other faces, endings or oxygen contents can give very different values."], "caution": "Some of these results are doubtful; see the notes after them.", "substrate": {"formula": "PbS", "space_group": "Fm-3m", "lattice_lengths_A": [5.944, 5.944, 5.944], "face": "(100)", "cells_in_the_ending": 1, "outer_planes_before_relaxing": "PbS, PbS at 3.0 Å", "on_the_relaxed_bare_face": "each element's outermost atom lies at a depth of 0.0 Å for Pb and 0.0 Å for S", "hse06_gap_eV": 0.3, "r2scan_rvv10_gap_without_spin_orbit_coupling_eV": 0.59, "spin_orbit_coupling_included": true, "bare_ionisation_energy_eV": 4.41, "bare_electron_affinity_eV": 4.1}, "film": {"formula": "Sb2Se3", "space_group": "Pnma", "lattice_lengths_A": [11.993, 3.991, 11.636], "face": "(100)", "cells_in_the_ending": 1, "outer_planes_before_relaxing": "Se, SbSe at 0.9 Å, SbSe at 2.0 Å, SbSe at 3.0 Å", "on_the_relaxed_bare_face": "each element's outermost atom lies at a depth of 0.0 Å for Se and 0.8 Å for Sb", "note": "The lattice lengths are the unstrained crystal's, and the bare levels the strained film's.", "hse06_gap_eV": 1.34, "r2scan_rvv10_gap_without_spin_orbit_coupling_eV": 1.12, "spin_orbit_coupling_included": true, "bare_ionisation_energy_eV": 5.48, "bare_electron_affinity_eV": 4.14}, "fit": "3 cells of Sb₂Se₃(100) on 8 of PbS(100), with [010] along [001], in 141.3 Å² and 248 atoms; the film is strained by +2.2% and −0.7% in the plane and −0.4% along its normal", "values": {"valence_offset_eV": -1.04, "conduction_offset_eV": -0.0, "work_of_separation_J_per_m2": 0.29, "shortest_distance_across_A": 3.25, "interface_dipole_eV": 0.03, "alignment": "between types I and II, as the two conduction edges are nearly level"}, "standard_errors": {}, "definitions": {"valence_offset_eV": "The film's valence edge less the substrate's.", "conduction_offset_eV": "The film's conduction edge less the substrate's.", "work_of_separation_J_per_m2": "The energy to part the interface into two relaxed slabs, with the film still strained.", "shortest_distance_across_A": "The shortest distance between an atom of the substrate and one of the film.", "interface_dipole_eV": "How far joining raises the film's levels against the substrate's, from where a common vacuum level puts them."}, "search": ["the learned potential PET-MAD, with D3's dispersion, relaxed 32 placings, and has a work of separation of 0.31 J/m² for this one", "PbS ends, before relaxing and in one cell of its face, in PbS, PbS at 3.0 Å", "Sb₂Se₃ ends, before relaxing and in one cell of its face, in Se, SbSe at 0.9 Å, SbSe at 2.0 Å, SbSe at 3.0 Å"], "other_endings": [], "bonding": "shortest distance across 3.25 Å (Se–Pb, the film's atom first); contacts within 1.17 times their covalent radii and 0.7 Å of both atoms' shortest: none", "structure": {"cell_A": [[8.407, 8.407, 0.0], [-8.407, 8.407, 0.0], [0.0, 0.0, 60.48]], "symbols": "Pb S Pb S Pb S Pb S Pb S Pb S Pb S Pb S Pb S Pb S Pb S Pb S Pb S Pb S Pb S Pb S Pb S Pb S Pb S Pb S Pb S Pb S Pb S Pb S Pb S Pb S Pb S Pb S Pb S Pb S Pb S Pb S Pb S Pb S Pb S Pb S Pb S Pb S Pb S Pb S Pb S Pb S Pb S Pb S Pb S Pb S Pb S Pb S Pb S Pb S Pb S Pb S Pb S Pb S Pb S Pb S Pb S Pb S Pb S Pb S Pb S Pb S Pb S Pb S Se Sb Se Se Sb Sb Se Se Sb Se Se Sb Se Se Sb Sb Se Se Sb Se Se Sb Se Se Sb Sb Se Se Sb Se Se Sb Se Se Sb Sb Se Se Sb Se Se Sb Se Se Sb Sb Se Se Sb Se Se Sb Se Se Sb Sb Se Se Sb Se Se Sb Se Se Sb Sb Se Se Sb Se Se Sb Se Se Sb Sb Se Se Sb Se Se Sb Se Se Sb Sb Se Se Sb Se Se Sb Se Se Sb Sb Se Se Sb Se Se Sb Se Se Sb Sb Se Se Sb Se Se Sb Se Se Sb Sb Se Se Sb Se", "substrate_atoms": 128, "positions_from_the_learned_potential_A": [[-2.1, 6.31, 6.97], [-4.2, 4.21, 7.02], [-4.2, 4.2, 9.79], [-2.1, 6.3, 9.75], [-2.1, 6.3, 12.9], [-4.2, 4.2, 12.9], [4.2, 12.61, 15.87], [-2.1, 6.3, 15.87], [-2.1, 6.3, 18.85], [4.2, 12.61, 18.85], [4.2, 12.61, 21.82], [-2.1, 6.3, 21.82], [-2.14, 6.32, 24.95], [4.2, 12.6, 24.98], [4.15, 12.65, 27.81], [-2.15, 6.33, 27.71], [-2.1, 10.51, 6.97], [-4.2, 8.41, 7.02], [-4.2, 8.4, 9.79], [-2.1, 10.51, 9.75], [-2.1, 10.51, 12.9], [-4.2, 8.41, 12.9], [-4.2, 8.41, 15.87], [-2.1, 10.51, 15.87], [-2.1, 10.51, 18.85], [-4.2, 8.41, 18.85], [-4.2, 8.41, 21.82], [-2.1, 10.51, 21.82], [-2.09, 10.49, 24.89], [-4.22, 8.42, 24.93], [-4.19, 8.39, 27.84], [-2.04, 10.46, 27.6], [-6.3, 10.51, 6.97], [0.01, 0.01, 7.02], [-8.4, 8.4, 9.79], [-6.3, 10.51, 9.75], [2.1, 2.1, 12.9], [0.0, 0.0, 12.9], [0.0, 0.0, 15.87], [2.1, 2.1, 15.87], [-6.3, 10.51, 18.85], [0.0, 0.0, 18.85], [0.0, 0.0, 21.82], [-6.3, 10.51, 21.82], [-6.3, 10.51, 24.9], [-0.01, 0.01, 24.96], [0.01, 16.8, 27.75], [2.06, 2.17, 27.65], [2.11, 6.31, 6.97], [0.01, 4.21, 7.02], [0.0, 4.2, 9.79], [2.11, 6.3, 9.75], [2.1, 6.3, 12.9], [0.0, 4.2, 12.9], [-0.0, 4.2, 15.87], [2.1, 6.3, 15.87], [2.1, 6.3, 18.85], [-0.0, 4.2, 18.85], [-0.0, 4.2, 21.82], [2.1, 6.3, 21.82], [2.1, 6.31, 24.96], [-0.02, 4.22, 24.99], [-0.01, 4.18, 27.77], [2.15, 6.28, 27.73], [2.11, 10.51, 6.97], [0.01, 8.41, 7.02], [0.0, 8.4, 9.79], [2.11, 10.51, 9.75], [2.1, 10.51, 12.9], [0.0, 8.41, 12.9], [-0.0, 8.41, 15.87], [2.1, 10.51, 15.87], [2.1, 10.51, 18.85], [-0.0, 8.41, 18.85], [0.0, 8.41, 21.82], [2.1, 10.51, 21.82], [2.08, 10.53, 24.95], [0.02, 8.38, 24.99], [-0.04, 8.44, 27.8], [2.07, 10.55, 27.7], [-6.3, 6.31, 6.97], [0.01, 12.62, 7.02], [0.0, 12.61, 9.79], [-6.3, 6.3, 9.75], [-6.3, 6.3, 12.9], [0.0, 12.61, 12.9], [-0.0, 12.61, 15.87], [-6.3, 6.3, 15.87], [2.1, 14.71, 18.85], [-0.0, 12.61, 18.85], [0.0, 12.61, 21.82], [-6.3, 6.3, 21.82], [2.1, 14.71, 24.92], [-0.01, 12.62, 24.94], [0.0, 12.57, 27.85], [-6.29, 6.3, 27.63], [-2.1, 14.71, 6.97], [4.21, 4.21, 7.02], [-4.2, 12.61, 9.79], [-2.1, 14.71, 9.75], [-2.1, 14.71, 12.9], [4.2, 4.2, 12.9], [-4.2, 12.61, 15.87], [-2.1, 14.71, 15.87], [6.3, 6.3, 18.85], [-4.2, 12.61, 18.85], [-4.2, 12.61, 21.82], [-2.1, 14.71, 21.82], [-2.1, 14.7, 24.9], [-4.2, 12.6, 24.82], [4.19, 4.22, 27.66], [6.23, 6.35, 27.65], [-2.1, 2.1, 6.97], [4.21, 8.41, 7.02], [4.21, 8.4, 9.79], [-2.1, 2.1, 9.75], [-2.1, 2.1, 12.9], [4.2, 8.41, 12.9], [4.2, 8.41, 15.87], [-2.1, 2.1, 15.87], [6.3, 10.51, 18.85], [4.2, 8.41, 18.85], [4.2, 8.41, 21.82], [6.3, 10.51, 21.82], [6.3, 10.51, 24.98], [4.19, 8.43, 24.99], [4.19, 8.39, 27.77], [-2.07, 2.1, 27.74], [2.42, 8.89, 53.51], [-0.22, 8.72, 52.66], [3.21, 5.3, 52.73], [-0.28, 11.59, 51.56], [3.72, 7.59, 51.49], [-3.29, 11.79, 50.54], [0.47, 8.04, 50.28], [5.48, 5.83, 49.46], [0.5, 10.79, 49.23], [-2.19, 10.7, 48.4], [3.41, 7.89, 47.46], [3.3, 5.21, 46.67], [-0.11, 8.62, 46.48], [-2.32, 13.62, 45.6], [2.27, 9.04, 45.34], [-2.03, 10.56, 44.54], [2.56, 5.96, 44.3], [0.36, 10.97, 43.41], [5.34, 5.96, 43.23], [-3.17, 11.7, 42.42], [2.43, 8.9, 41.49], [-0.27, 8.77, 40.7], [3.15, 5.38, 40.52], [-0.25, 11.58, 39.62], [3.58, 7.75, 39.37], [-3.33, 11.84, 38.58], [0.48, 8.03, 38.32], [5.49, 5.82, 37.45], [0.5, 10.83, 37.26], [-2.19, 10.7, 36.45], [3.38, 7.88, 35.54], [3.32, 5.14, 34.74], [-0.14, 8.63, 34.42], [-2.36, 13.66, 33.69], [2.34, 8.97, 33.39], [-1.82, 10.3, 32.55], [2.55, 5.93, 32.37], [0.38, 10.9, 31.22], [5.33, 5.94, 31.32], [-3.24, 11.73, 30.58], [-0.38, 6.09, 53.51], [-3.02, 5.92, 52.66], [0.41, 2.5, 52.73], [-3.08, 8.79, 51.56], [0.92, 4.79, 51.49], [-6.09, 8.99, 50.54], [-2.34, 5.24, 50.28], [2.68, 3.03, 49.46], [-2.3, 7.99, 49.23], [-5.0, 7.9, 48.4], [0.61, 5.09, 47.46], [0.5, 2.41, 46.67], [-2.91, 5.82, 46.48], [-5.12, 10.82, 45.6], [-0.53, 6.24, 45.34], [-4.84, 7.75, 44.54], [-0.24, 3.16, 44.3], [-2.45, 8.16, 43.41], [2.54, 3.16, 43.23], [-5.97, 8.9, 42.42], [-0.37, 6.1, 41.49], [-3.07, 5.97, 40.7], [0.35, 2.57, 40.52], [-3.05, 8.77, 39.62], [0.77, 4.95, 39.37], [-6.13, 9.03, 38.58], [-2.33, 5.23, 38.32], [2.69, 3.02, 37.45], [-2.3, 8.02, 37.26], [-5.0, 7.9, 36.45], [0.6, 5.1, 35.53], [0.5, 2.36, 34.78], [-2.91, 5.82, 34.49], [-5.17, 10.84, 33.7], [-0.49, 6.14, 33.39], [-4.68, 7.57, 32.54], [-0.28, 3.14, 32.4], [-2.41, 8.1, 31.23], [2.53, 3.14, 31.32], [-5.99, 8.87, 30.59], [-3.18, 3.29, 53.51], [2.59, 11.52, 52.66], [6.01, 8.1, 52.73], [-5.88, 5.99, 51.56], [-1.88, 1.98, 51.49], [-0.48, 14.59, 50.54], [3.27, 10.85, 50.28], [-0.13, 0.23, 49.46], [-5.1, 5.19, 49.23], [0.61, 13.5, 48.4], [-2.19, 2.29, 47.46], [6.1, 8.01, 46.67], [2.69, 11.42, 46.48], [-7.92, 8.02, 45.6], [-3.33, 3.44, 45.34], [0.77, 13.36, 44.54], [5.36, 8.76, 44.3], [-5.25, 5.36, 43.41], [-0.26, 0.36, 43.23], [-0.37, 14.5, 42.42], [-3.18, 3.29, 41.49], [2.53, 11.57, 40.7], [5.95, 8.18, 40.52], [-5.85, 5.97, 39.62], [-2.03, 2.15, 39.37], [-0.52, 14.64, 38.58], [3.28, 10.83, 38.32], [-0.11, 0.22, 37.45], [-5.11, 5.22, 37.26], [0.61, 13.5, 36.45], [-2.21, 2.28, 35.57], [6.09, 7.95, 34.77], [2.68, 11.4, 34.48], [-7.95, 8.03, 33.74], [-3.28, 3.36, 33.43], [0.92, 13.17, 32.54], [5.36, 8.77, 32.39], [-5.2, 5.28, 31.3], [-0.31, 0.37, 31.4], [-0.39, 14.48, 30.59]], "relaxed_positions_A": [[-2.1, 6.31, 6.97], [-4.2, 4.21, 7.02], [-4.2, 4.2, 9.79], [-2.1, 6.3, 9.75], [-2.1, 6.3, 12.9], [-4.2, 4.2, 12.9], [4.2, 12.61, 15.87], [-2.1, 6.3, 15.87], [-2.1, 6.3, 18.85], [4.2, 12.61, 18.85], [4.2, 12.61, 21.82], [-2.1, 6.3, 21.82], [-2.12, 6.31, 24.92], [4.21, 12.61, 24.97], [4.16, 12.64, 27.79], [-2.13, 6.33, 27.72], [-2.1, 10.51, 6.97], [-4.2, 8.41, 7.02], [-4.2, 8.4, 9.79], [-2.1, 10.51, 9.75], [-2.1, 10.51, 12.9], [-4.2, 8.41, 12.9], [-4.2, 8.41, 15.87], [-2.1, 10.51, 15.87], [-2.1, 10.51, 18.85], [-4.2, 8.41, 18.85], [-4.2, 8.41, 21.82], [-2.1, 10.51, 21.82], [-2.09, 10.49, 24.86], [-4.22, 8.42, 24.92], [-4.18, 8.39, 27.77], [-2.04, 10.45, 27.6], [-6.3, 10.51, 6.97], [0.01, 0.01, 7.02], [-8.4, 8.4, 9.79], [-6.3, 10.51, 9.75], [2.1, 2.1, 12.9], [0.0, 0.0, 12.9], [0.0, 0.0, 15.87], [2.1, 2.1, 15.87], [-6.3, 10.51, 18.85], [0.0, 0.0, 18.85], [0.0, 0.0, 21.82], [-6.3, 10.51, 21.82], [-6.3, 10.5, 24.87], [-0.0, 0.0, 24.93], [0.0, 16.8, 27.69], [2.07, 2.16, 27.67], [2.11, 6.31, 6.97], [0.01, 4.21, 7.02], [0.0, 4.2, 9.79], [2.11, 6.3, 9.75], [2.1, 6.3, 12.9], [0.0, 4.2, 12.9], [0.0, 4.2, 15.87], [2.1, 6.3, 15.87], [2.1, 6.3, 18.85], [0.0, 4.2, 18.85], [0.0, 4.2, 21.82], [2.1, 6.3, 21.82], [2.09, 6.32, 24.92], [-0.02, 4.22, 24.96], [-0.01, 4.2, 27.75], [2.14, 6.27, 27.75], [2.11, 10.51, 6.97], [0.01, 8.41, 7.02], [0.0, 8.4, 9.79], [2.11, 10.51, 9.75], [2.1, 10.51, 12.9], [0.0, 8.41, 12.9], [0.0, 8.41, 15.87], [2.1, 10.51, 15.87], [2.1, 10.51, 18.85], [0.0, 8.41, 18.85], [0.0, 8.41, 21.82], [2.1, 10.51, 21.82], [2.09, 10.52, 24.93], [0.02, 8.38, 24.97], [-0.04, 8.44, 27.78], [2.08, 10.54, 27.72], [-6.3, 6.31, 6.97], [0.01, 12.62, 7.02], [0.0, 12.61, 9.79], [-6.3, 6.3, 9.75], [-6.3, 6.3, 12.9], [0.0, 12.61, 12.9], [0.0, 12.61, 15.87], [-6.3, 6.3, 15.87], [2.1, 14.71, 18.85], [0.0, 12.61, 18.85], [0.0, 12.61, 21.82], [-6.3, 6.3, 21.82], [2.11, 14.7, 24.89], [-0.02, 12.63, 24.93], [0.0, 12.57, 27.78], [-6.29, 6.3, 27.64], [-2.1, 14.71, 6.97], [4.21, 4.21, 7.02], [-4.2, 12.61, 9.79], [-2.1, 14.71, 9.75], [-2.1, 14.71, 12.9], [4.2, 4.2, 12.9], [-4.2, 12.61, 15.87], [-2.1, 14.71, 15.87], [6.3, 6.3, 18.85], [-4.2, 12.61, 18.85], [-4.2, 12.61, 21.82], [-2.1, 14.71, 21.82], [-2.1, 14.7, 24.87], [-4.19, 12.6, 24.83], [4.17, 4.23, 27.62], [6.24, 6.34, 27.68], [-2.1, 2.1, 6.97], [4.21, 8.41, 7.02], [4.21, 8.4, 9.79], [-2.1, 2.1, 9.75], [-2.1, 2.1, 12.9], [4.2, 8.41, 12.9], [4.2, 8.41, 15.87], [-2.1, 2.1, 15.87], [6.3, 10.51, 18.85], [4.2, 8.41, 18.85], [4.2, 8.41, 21.82], [6.3, 10.51, 21.82], [6.29, 10.52, 24.95], [4.19, 8.42, 24.96], [4.19, 8.41, 27.75], [-2.08, 2.09, 27.76], [2.41, 8.88, 53.45], [-0.22, 8.7, 52.6], [3.2, 5.29, 52.66], [-0.29, 11.58, 51.5], [3.72, 7.57, 51.43], [-3.29, 11.77, 50.48], [0.46, 8.03, 50.22], [5.47, 5.82, 49.4], [0.49, 10.77, 49.17], [-2.2, 10.69, 48.34], [3.4, 7.88, 47.4], [3.29, 5.19, 46.61], [-0.12, 8.61, 46.42], [-2.33, 13.61, 45.54], [2.26, 9.02, 45.28], [-2.04, 10.54, 44.48], [2.55, 5.94, 44.24], [0.35, 10.95, 43.35], [5.34, 5.94, 43.17], [-3.18, 11.68, 42.36], [2.42, 8.88, 41.42], [-0.28, 8.76, 40.63], [3.14, 5.36, 40.45], [-0.26, 11.56, 39.56], [3.57, 7.74, 39.3], [-3.33, 11.82, 38.51], [0.47, 8.02, 38.26], [5.48, 5.81, 37.38], [0.49, 10.81, 37.2], [-2.2, 10.69, 36.39], [3.37, 7.89, 35.5], [3.32, 5.16, 34.67], [-0.12, 8.61, 34.42], [-2.36, 13.66, 33.66], [2.33, 8.97, 33.35], [-1.85, 10.34, 32.55], [2.53, 5.94, 32.33], [0.37, 10.91, 31.22], [5.39, 5.91, 31.24], [-3.2, 11.68, 30.54], [-0.39, 6.08, 53.45], [-3.03, 5.9, 52.6], [0.4, 2.48, 52.66], [-3.09, 8.77, 51.5], [0.91, 4.77, 51.43], [-6.1, 8.97, 50.48], [-2.34, 5.23, 50.22], [2.67, 3.02, 49.4], [-2.31, 7.97, 49.17], [-5.0, 7.88, 48.34], [0.6, 5.07, 47.4], [0.49, 2.39, 46.61], [-2.92, 5.8, 46.42], [-5.13, 10.81, 45.54], [-0.54, 6.22, 45.28], [-4.84, 7.74, 44.48], [-0.25, 3.14, 44.24], [-2.45, 8.15, 43.35], [2.53, 3.14, 43.17], [-5.98, 8.88, 42.36], [-0.38, 6.08, 41.42], [-3.08, 5.95, 40.63], [0.34, 2.56, 40.45], [-3.06, 8.76, 39.56], [0.76, 4.93, 39.3], [-6.14, 9.02, 38.51], [-2.33, 5.21, 38.26], [2.68, 3.01, 37.38], [-2.31, 8.01, 37.2], [-5.0, 7.88, 36.39], [0.59, 5.11, 35.5], [0.49, 2.39, 34.73], [-2.9, 5.8, 34.47], [-5.18, 10.84, 33.66], [-0.49, 6.16, 33.35], [-4.69, 7.58, 32.56], [-0.28, 3.13, 32.35], [-2.43, 8.11, 31.23], [2.57, 3.1, 31.25], [-5.99, 8.84, 30.56], [-3.19, 3.27, 53.45], [2.58, 11.5, 52.6], [6.0, 8.09, 52.66], [-5.89, 5.97, 51.5], [-1.89, 1.97, 51.43], [-0.49, 14.58, 50.48], [3.26, 10.83, 50.22], [-0.13, 0.21, 49.4], [-5.11, 5.17, 49.17], [0.6, 13.49, 48.34], [-2.2, 2.27, 47.4], [6.09, 7.99, 46.61], [2.68, 11.41, 46.42], [-7.93, 8.0, 45.54], [-3.34, 3.42, 45.28], [0.76, 13.34, 44.48], [5.36, 8.75, 44.24], [-5.26, 5.35, 43.35], [-0.27, 0.34, 43.17], [-0.38, 14.49, 42.36], [-3.18, 3.28, 41.42], [2.53, 11.56, 40.63], [5.94, 8.16, 40.45], [-5.86, 5.96, 39.56], [-2.04, 2.13, 39.3], [-0.53, 14.62, 38.51], [3.27, 10.82, 38.26], [-0.12, 0.2, 37.38], [-5.11, 5.21, 37.2], [0.6, 13.49, 36.39], [-2.23, 2.3, 35.52], [6.09, 7.98, 34.72], [2.68, 11.38, 34.47], [-7.97, 8.04, 33.71], [-3.31, 3.38, 33.38], [0.9, 13.17, 32.55], [5.35, 8.76, 32.35], [-5.21, 5.28, 31.32], [-0.28, 0.35, 31.35], [-0.36, 14.47, 30.56]], "largest_force_eV_per_A": 0.027}, "notes_on_the_results": {"warnings": ["Spin–orbit coupling may close or invert PbS's gap, so its edges may be out by a few tenths of an eV.", "The comparison with measurements had no search of the whole zone, and took every spin–orbit shift from r²SCAN, so it doesn't test how the edges of PbS are found here."]}, "run_times": ["structure search with the learned potential PET-MAD and D3 (248 atoms): 322 s on 16 vCPUs (AMD EPYC).", "r²SCAN+rVV10 potentials and edges of a bulk crystal in our DFT code, 2 runs (2 to 20 atoms): 5 to 27 s each on 16 vCPUs (AMD EPYC).", "HSE06 band edges of a bulk crystal in our DFT code, 2 runs (2 to 20 atoms): 8 to 43 s each on 16 vCPUs (AMD EPYC).", "r²SCAN+rVV10 relaxation of a slab in our DFT code, 3 runs (120 to 248 atoms): 52 to 1,251 s each on 16 vCPUs (AMD EPYC).", "r²SCAN+rVV10 single point of a slab in our DFT code, 3 runs (120 to 248 atoms): 53 to 579 s each on 16 vCPUs (AMD EPYC, Intel Xeon).", "HSE06 band edges of PbS, at listed points and over the zone, in our DFT code (2 atoms): 9 s on 16 vCPUs (AMD EPYC).", "HSE06 band edges of PbS over the zone, without and with spin–orbit coupling, each started from r²SCAN, in our DFT code (2 atoms): 54 s on 16 vCPUs (Intel Xeon).", "HSE06 band edges of Sb₂Se₃, at listed points and over the zone, in our DFT code (20 atoms): 54 s on 16 vCPUs (Intel Xeon)."]}